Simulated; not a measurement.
{"formula": "Y2InSi", "space_group": "P2_1/m", "property": "Bader charges", "method": {"name": "r²SCAN, with Bader's analysis of the density", "program": "our DFT code", "known_error": "In our tests on over 100 crystals, our DFT code's and VASP's mean charges of an element differed by 0.01 e in the median, and by about 0.3 e at most, in perchlorates, where our DFT code's match a calculation with all the electrons."}, "notes": ["A Bader charge is not an oxidation state: in a salt it's usually smaller, and in an alloy it also counts how the atoms share the space.", "Our own script averages the atoms' charges, and gives any maximum of the density on a bond between two like atoms of a non-metal or metalloid to those atoms.", "Electrons between the atoms, as in an electride, count as an atom's unless the density has a maximum there."], "values": {"mean_charges_e": {"Y": 1.56, "In": -1.32, "Si": -1.8}, "mean_basin_volumes_Å3": {"Y": 17.9, "In": 33.4, "Si": 31.1}}, "structure": {"cell": {"a": 5.982, "b": 4.07, "c": 8.634, "beta": 107.54}, "sites": [["Y", "2e", 0.1899, 0.25, 0.4185], ["Y", "2e", 0.7253, 0.25, 0.9398], ["In", "2e", 0.6248, 0.25, 0.2905], ["Si", "2e", 0.1278, 0.25, 0.7936]], "relaxed_in": "r²SCAN", "starting_structure": "a guess, made by putting other elements into a known structure and scaling its cell"}, "ground_state": {"method": "r²SCAN", "program": "our DFT code", "energy_above_hull_meV_per_atom": 41, "magnetic_order": "none"}, "run_times": {"this_property": ["Our DFT code, r²SCAN single point with Bader charges (8 atoms, 420 k-points): 9 s on 16 vCPUs (AMD EPYC)."]}}